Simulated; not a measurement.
{"material": "P-3m1 Ba₅Nb₄O₁₅(0001) on Fd-3m MgAl₂O₄(111)", "family": "junctions of semiconductors and insulators", "design": {"substrate": "MgAl2O4", "film": "Ba5Nb4O15", "fit": 1}, "method": "One abrupt interface between two stoichiometric slabs in vacuum, at 0 K, with the film strained to the substrate. Indices are on the axes of each space group's standard setting. Each crystal was relaxed beforehand in r²SCAN+rVV10 in VASP. The learned potential PET-MAD ranked its faces and endings, and with D3 chose the arrangement, and but for magnetic metals and some other magnets set the film's thinning and inner displacements and each slab's far face, which DFT holds as they are. r²SCAN+rVV10 in our DFT code (PAW, 480 eV, dipole correction) relaxed up to 6 Å on each side of the interface, and the same atoms of each slab alone, for up to three pairs of endings. The values are those of the pair with the highest work of separation less the cost of its two cuts, which is the potential's less what the bare slabs gain in DFT. Band edges are those of the unstrained bulk crystals in HSE06, plus any spin–orbit shift from r²SCAN in VASP, lined up by the atoms' potentials in each slab's middle, and followed to the interface along any field there.", "check_against_measurements": {"summary": "The valence offsets were compared with published measurements on 103 pairs, whatever face was measured, and the conduction offsets on 40, many of them derived from measured gaps. They were 0.91 and 0.93 eV off (root mean square). Half of the valence offsets were within 0.38 eV, but 19 missed by over 1 eV, and the worst by 3.9 eV. Sorted afterwards, those with a face that is said to be made neutral by a partly filled plane, or with a warning of a field, did no better than predicting no change, and those with a gap of over 6 eV were about 1.2 eV off. The work and the dipole are unchecked. About a fifth of the library was added after this comparison: most of its magnets, ordered alloys and semimetals, every crystal of over 24 atoms, and those with Pr, Nd or a noble gas.", "properties": {"valence offset": {"bar": "missed, with a mean error in a change of 0.92 eV, against a bar of 0.35 and 1.76 for predicting no change", "least_change_taken_as_resolved": "0.95 eV"}, "conduction offset": {"bar": "missed, with a mean error in a change of 0.70 eV, against a bar of 0.35 and 1.42 for predicting no change", "least_change_taken_as_resolved": "0.95 eV"}}}, "known_limit": "Our DFT code often warns that a k-mesh, which is shifted off Γ, lacks the crystal's symmetry. For 107 bulk crystals with that warning, the HSE06 gaps were within 0.1 eV of VASP's. Its effect on the slabs is untested.", "warnings": ["Nothing tests how far the two crystals would react in time, or whether this interface could be grown. Other faces, endings or oxygen contents can give very different values."], "caution": "Some of these results are doubtful; see the notes after them.", "substrate": {"formula": "MgAl2O4", "space_group": "Fd-3m", "lattice_lengths_A": [8.062, 8.062, 8.062], "face": "(111)", "cells_in_the_ending": 2, "outer_planes_before_relaxing": "Al, Mg₂ at 0.6 Å, O₈ at 1.3 Å, Al₆ at 2.3 Å", "on_the_relaxed_bare_face": "each element's outermost atom lies at a depth of 0.0 Å for Al, 0.3 Å for Mg and 0.6 Å for O", "hse06_gap_eV": 7.27, "r2scan_rvv10_gap_without_spin_orbit_coupling_eV": 6.22, "spin_orbit_coupling_included": false, "bare_ionisation_energy_eV": 5.28, "bare_electron_affinity_eV": -1.99}, "film": {"formula": "Ba5Nb4O15", "space_group": "P-3m1", "lattice_lengths_A": [5.789, 5.789, 11.753], "face": "(0001)", "cells_in_the_ending": 1, "outer_planes_before_relaxing": "Ba, O₃ at 0.5 Å, Nb at 1.3 Å, BaO₃ at 2.7 Å", "on_the_relaxed_bare_face": "each element's outermost atom lies at a depth of 0.0 Å for Ba, 0.3 Å for O and 1.1 Å for Nb", "note": "The lattice lengths are the unstrained crystal's, and the bare levels the strained film's.", "hse06_gap_eV": 4.1, "r2scan_rvv10_gap_without_spin_orbit_coupling_eV": 3.18, "spin_orbit_coupling_included": true, "bare_ionisation_energy_eV": 5.76, "bare_electron_affinity_eV": 1.66}, "fit": "2 cells of Ba₅Nb₄O₁₅(0001) on 2 of MgAl₂O₄(111), with [11-20] along [1-10], in 56.3 Å² and 208 atoms; the film is strained by −1.5% and −1.5% in the plane and +1.4% along its normal", "values": {"valence_offset_eV": -1.3, "conduction_offset_eV": -4.47, "work_of_separation_J_per_m2": 2.5, "shortest_distance_across_A": 1.89, "interface_dipole_eV": -0.82, "alignment": "staggered (type II), with the lower conduction edge in Ba₅Nb₄O₁₅ and the higher valence edge in MgAl₂O₄"}, "standard_errors": {}, "definitions": {"valence_offset_eV": "The film's valence edge less the substrate's.", "conduction_offset_eV": "The film's conduction edge less the substrate's.", "work_of_separation_J_per_m2": "The energy to part the interface into two relaxed slabs, with the film still strained.", "shortest_distance_across_A": "The shortest distance between an atom of the substrate and one of the film.", "interface_dipole_eV": "How far joining raises the film's levels against the substrate's, from where a common vacuum level puts them."}, "search": ["the learned potential PET-MAD, with D3's dispersion, relaxed 32 placings, and has a work of separation of 2.57 J/m² for this one", "MgAl₂O₄(111) is made neutral by a partly filled outer plane, and ends, before relaxing and in 2 cells of its face, in Al, Mg₂ at 0.6 Å, O₈ at 1.3 Å, Al₆ at 2.3 Å", "Ba₅Nb₄O₁₅ ends, before relaxing and in one cell of its face, in Ba, O₃ at 0.5 Å, Nb at 1.3 Å, BaO₃ at 2.7 Å"], "other_endings": [], "bonding": "shortest distance across 1.89 Å (O–Al, the film's atom first); contacts within 1.17 times their covalent radii and 0.7 Å of both atoms' shortest: O–Al 3.6 per nm² at 1.89–1.94 Å, O–Mg 3.6 per nm² at 2.09–2.11 Å, Ba–O 10.7 per nm² at 2.41–3.01 Å, Ba–Al 1.8 per nm² at 3.12 Å", "structure": {"cell_A": [[-2.85, 4.937, 0.0], [-8.551, -4.937, 0.0], [0.0, 0.0, 56.0]], "symbols": "Al Mg Mg O O O O O O O O Al Al Al Al Al Al O O O O O O O O Mg Mg Al Al Mg Mg O O O O O O O O Al Al Al Al Al Al O O O O O O O O Mg Mg Al Al Mg Mg O O O O O O O O Al Al Al Al Al Al O O O O O O O O Mg Mg Al Al Mg Mg O O O O O O O O Al Al Al Al Al Al O O O O O O O O Mg Mg Al Ba O O O Nb Ba O O O Nb Ba O O O Nb O O O Ba Nb O O O Ba Ba O O O Nb Ba O O O Nb Ba O O O Nb O O O Ba Nb O O O Ba Ba O O O Nb Ba O O O Nb Ba O O O Nb O O O Ba Nb O O O Ba Ba O O O Nb Ba O O O Nb Ba O O O Nb O O O Ba Nb O O O Ba", "substrate_atoms": 112, "positions_from_the_learned_potential_A": [[-5.71, 3.28, 7.34], [-8.65, 1.59, 7.72], [-2.75, 1.71, 7.8], [-7.18, -2.41, 8.42], [-4.18, -2.41, 8.14], [-8.53, -0.07, 8.43], [-4.41, 2.51, 8.13], [-9.87, -2.41, 8.47], [-2.88, -0.14, 8.12], [-2.87, 4.93, 8.45], [-5.69, 0.01, 8.46], [-4.37, -0.79, 9.43], [-4.16, 4.18, 9.46], [-5.72, 1.55, 9.43], [-9.93, -0.8, 9.32], [-7.17, -0.85, 9.29], [-8.51, -3.26, 9.32], [-2.85, -1.64, 10.22], [-8.52, -1.63, 10.4], [-6.94, 0.78, 10.56], [-7.32, -4.22, 10.55], [-5.65, -1.46, 10.56], [-1.31, 0.7, 10.56], [-4.38, 0.76, 10.5], [-2.9, 3.45, 10.56], [-8.59, 1.62, 11.13], [-2.81, 1.67, 11.18], [-8.54, -4.93, 11.73], [-5.72, -0.01, 11.75], [-5.7, 3.29, 12.25], [-8.55, -1.65, 12.29], [-4.43, -0.73, 12.97], [-1.27, -0.73, 12.97], [-5.7, 1.47, 12.97], [-10.13, -0.73, 12.97], [-6.97, -0.73, 12.97], [-8.55, -3.47, 12.97], [-5.7, -3.29, 13.1], [-2.85, 1.65, 13.1], [-1.43, 0.82, 14.08], [-7.13, -4.11, 14.08], [-2.85, 3.29, 14.08], [-7.13, 0.82, 14.08], [-4.28, 0.82, 14.08], [-5.7, -1.65, 14.08], [-0.0, -0.0, 15.05], [-5.7, -0.0, 15.05], [-4.12, 2.38, 15.18], [-4.43, -2.56, 15.18], [-2.85, 0.18, 15.18], [-6.97, -2.56, 15.18], [-1.58, 2.38, 15.18], [-8.55, 0.18, 15.18], [-2.85, -1.65, 15.82], [-8.55, -1.65, 15.82], [-5.7, -3.29, 16.4], [-2.85, 1.65, 16.4], [-0.0, -0.0, 16.98], [-5.7, -0.0, 16.98], [-1.58, 0.91, 17.63], [-6.97, -4.03, 17.63], [-2.85, 3.11, 17.63], [-7.28, 0.91, 17.63], [-4.12, 0.91, 17.63], [-5.7, -1.82, 17.63], [-2.85, -1.65, 17.75], [-8.55, -1.65, 17.75], [-7.13, -2.47, 18.73], [-4.28, -2.47, 18.73], [-8.55, 0.0, 18.73], [-4.28, 2.47, 18.73], [-1.43, 2.47, 18.73], [-2.85, -0.0, 18.73], [-5.7, -3.29, 19.71], [-2.85, 1.65, 19.71], [-9.82, -0.91, 19.83], [-1.58, -0.91, 19.83], [-8.55, -3.11, 19.83], [-4.12, -0.91, 19.83], [-7.28, -0.91, 19.83], [-5.7, 1.82, 19.83], [-11.4, -0.0, 20.48], [-5.7, -0.0, 20.51], [-5.69, 3.28, 21.07], [-8.56, -1.63, 21.07], [-8.58, 1.62, 21.64], [-2.83, 1.66, 21.67], [-7.27, -2.36, 22.24], [-6.99, 2.51, 22.3], [-8.52, -0.17, 22.29], [-4.46, 2.51, 22.27], [-9.8, -2.35, 22.24], [-2.88, -0.2, 22.29], [-0.01, 0.01, 22.38], [-5.69, -0.04, 22.47], [-4.24, -0.87, 23.37], [-1.39, -0.79, 23.46], [-5.68, 1.63, 23.37], [-10.02, -0.82, 23.47], [-7.17, -0.88, 23.37], [-8.57, -3.31, 23.34], [-5.72, 3.26, 24.37], [-8.53, -1.65, 24.37], [-6.88, 0.68, 24.6], [-7.25, -4.12, 24.38], [-5.66, -1.59, 24.51], [-1.34, 0.82, 24.39], [-4.47, 0.69, 24.61], [-2.88, 3.39, 24.35], [-8.52, 1.5, 25.02], [-2.87, 1.67, 25.0], [-5.68, -0.29, 25.68], [-5.71, -1.2, 48.66], [-7.15, 1.25, 48.34], [-4.27, 1.24, 48.34], [-2.85, -1.19, 48.33], [-2.86, 0.44, 47.5], [-5.71, 2.08, 46.24], [-4.3, -0.4, 46.0], [-7.11, -0.4, 46.0], [-5.71, -2.83, 46.0], [-5.71, -1.21, 44.95], [-2.86, 0.44, 43.7], [-4.28, -2.03, 43.7], [-5.71, 0.44, 43.7], [-7.13, -2.03, 43.7], [-5.71, 2.08, 42.45], [-7.12, 1.26, 41.42], [-4.29, 1.26, 41.42], [-2.85, -1.22, 41.42], [-5.71, -1.21, 41.21], [-2.86, 0.43, 39.93], [-4.27, -0.38, 39.09], [-7.14, -0.37, 39.09], [-5.71, -2.88, 39.08], [-5.71, 2.08, 38.58], [-5.71, -1.21, 36.91], [-7.14, 1.24, 36.4], [-4.28, 1.25, 36.4], [-2.86, -1.19, 36.41], [-2.86, 0.44, 35.55], [-5.71, 2.08, 34.27], [-4.29, -0.4, 34.07], [-7.12, -0.4, 34.07], [-5.71, -2.84, 34.07], [-5.71, -1.21, 33.04], [-2.86, 0.44, 31.79], [-4.28, -2.03, 31.78], [-5.71, 0.44, 31.79], [-7.13, -2.03, 31.78], [-5.72, 2.1, 30.57], [-7.1, 1.25, 29.5], [-4.28, 1.29, 29.51], [-2.94, -1.23, 29.51], [-5.7, -1.27, 29.31], [-2.95, 0.55, 28.1], [-4.39, -0.28, 27.1], [-6.97, -0.38, 27.06], [-5.66, -3.01, 27.04], [-5.66, 2.51, 26.69], [-2.86, 3.73, 48.66], [-1.45, 1.25, 48.34], [-7.12, -3.7, 48.34], [-8.55, -1.19, 48.33], [-8.56, 0.44, 47.5], [-8.56, -2.86, 46.24], [-10.01, -0.4, 46.0], [-1.41, -0.4, 46.0], [-2.86, 2.11, 46.0], [-2.86, 3.73, 44.95], [-8.56, 0.44, 43.7], [-9.98, -2.03, 43.7], [-8.56, -4.5, 43.7], [-4.28, 2.9, 43.7], [-8.56, -2.86, 42.45], [-1.42, 1.26, 41.42], [-7.14, -3.67, 41.42], [-8.56, -1.22, 41.42], [-2.86, 3.73, 41.21], [-8.56, 0.43, 39.93], [-9.97, -0.38, 39.09], [-1.44, -0.37, 39.09], [-2.86, 2.06, 39.08], [-8.56, -2.86, 38.58], [-2.86, 3.73, 36.91], [-1.44, 1.24, 36.4], [-7.13, -3.69, 36.4], [-8.56, -1.19, 36.41], [-8.56, 0.44, 35.55], [-8.56, -2.86, 34.27], [-9.99, -0.4, 34.07], [-1.42, -0.4, 34.07], [-2.86, 2.09, 34.07], [-2.86, 3.73, 33.04], [-8.56, 0.44, 31.79], [-9.98, -2.03, 31.78], [-8.56, -4.5, 31.79], [-4.28, 2.9, 31.78], [-8.54, -2.86, 30.54], [-1.47, 1.33, 29.5], [-7.13, -3.68, 29.48], [-8.46, -1.2, 29.54], [-2.83, 3.78, 29.3], [-8.44, 0.34, 28.01], [-9.83, -0.51, 27.29], [-1.53, -0.34, 27.37], [-2.91, 2.03, 27.04], [-8.56, -3.12, 26.48]], "relaxed_positions_A": [[-5.71, 3.28, 7.34], [-8.65, 1.59, 7.72], [-2.75, 1.71, 7.8], [-7.18, -2.41, 8.42], [-4.18, -2.41, 8.14], [-8.53, -0.07, 8.43], [-4.41, 2.51, 8.13], [-9.87, -2.41, 8.47], [-2.88, -0.14, 8.12], [-2.87, 4.93, 8.45], [-5.69, 0.01, 8.46], [-4.37, -0.79, 9.43], [-4.16, 4.18, 9.46], [-5.72, 1.55, 9.43], [-9.93, -0.8, 9.32], [-7.17, -0.85, 9.29], [-8.51, -3.26, 9.32], [-2.85, -1.64, 10.22], [-8.52, -1.63, 10.4], [-6.94, 0.78, 10.56], [-7.32, -4.22, 10.55], [-5.65, -1.46, 10.56], [-1.31, 0.7, 10.56], [-4.38, 0.76, 10.5], [-2.9, 3.45, 10.56], [-8.59, 1.62, 11.13], [-2.81, 1.67, 11.18], [-8.54, -4.93, 11.73], [-5.72, -0.01, 11.75], [-5.7, 3.29, 12.25], [-8.55, -1.65, 12.29], [-4.43, -0.73, 12.97], [-1.27, -0.73, 12.97], [-5.7, 1.47, 12.97], [-10.13, -0.73, 12.97], [-6.97, -0.73, 12.97], [-8.55, -3.47, 12.97], [-5.7, -3.29, 13.1], [-2.85, 1.65, 13.1], [-1.43, 0.82, 14.08], [-7.13, -4.11, 14.08], [-2.85, 3.29, 14.08], [-7.13, 0.82, 14.08], [-4.28, 0.82, 14.08], [-5.7, -1.65, 14.08], [0.0, 0.0, 15.05], [-5.7, 0.0, 15.05], [-4.12, 2.38, 15.18], [-4.43, -2.56, 15.18], [-2.85, 0.18, 15.18], [-6.97, -2.56, 15.18], [-1.58, 2.38, 15.18], [-8.55, 0.18, 15.18], [-2.85, -1.65, 15.82], [-8.55, -1.65, 15.82], [-5.7, -3.29, 16.4], [-2.85, 1.65, 16.4], [0.0, 0.0, 16.98], [-5.7, 0.0, 16.98], [-1.58, 0.91, 17.63], [-6.97, -4.03, 17.63], [-2.85, 3.11, 17.63], [-7.28, 0.91, 17.63], [-4.12, 0.91, 17.63], [-5.7, -1.82, 17.63], [-2.85, -1.65, 17.75], [-8.55, -1.65, 17.75], [-7.13, -2.47, 18.73], [-4.28, -2.47, 18.73], [-8.55, 0.0, 18.73], [-4.28, 2.47, 18.73], [-1.43, 2.47, 18.73], [-2.85, 0.0, 18.73], [-5.7, -3.29, 19.71], [-2.85, 1.65, 19.71], [-9.82, -0.91, 19.83], [-1.58, -0.91, 19.83], [-8.55, -3.11, 19.83], [-4.12, -0.91, 19.83], [-7.28, -0.91, 19.83], [-5.7, 1.82, 19.83], [-11.4, -0.0, 20.47], [-5.7, -0.0, 20.5], [-5.69, 3.28, 21.05], [-8.56, -1.63, 21.06], [-8.58, 1.62, 21.62], [-2.83, 1.66, 21.65], [-7.27, -2.37, 22.26], [-6.99, 2.51, 22.31], [-8.52, -0.16, 22.31], [-4.45, 2.51, 22.28], [-9.8, -2.35, 22.26], [-2.88, -0.19, 22.3], [-0.02, 0.01, 22.39], [-5.69, -0.04, 22.48], [-4.24, -0.87, 23.37], [-1.39, -0.79, 23.46], [-5.68, 1.63, 23.37], [-10.02, -0.82, 23.48], [-7.17, -0.88, 23.37], [-8.57, -3.31, 23.34], [-5.72, 3.26, 24.37], [-8.53, -1.65, 24.38], [-6.88, 0.68, 24.63], [-7.25, -4.13, 24.4], [-5.65, -1.59, 24.52], [-1.34, 0.81, 24.41], [-4.47, 0.69, 24.64], [-2.88, 3.4, 24.37], [-8.52, 1.5, 25.02], [-2.87, 1.67, 24.99], [-5.69, -0.29, 25.68], [-5.71, -1.2, 48.69], [-7.15, 1.25, 48.37], [-4.26, 1.24, 48.37], [-2.84, -1.19, 48.36], [-2.85, 0.43, 47.53], [-5.7, 2.08, 46.27], [-4.3, -0.4, 46.03], [-7.1, -0.4, 46.03], [-5.7, -2.83, 46.03], [-5.7, -1.21, 44.98], [-2.85, 0.43, 43.73], [-4.28, -2.03, 43.73], [-5.7, 0.44, 43.74], [-7.12, -2.03, 43.73], [-5.7, 2.08, 42.48], [-7.11, 1.26, 41.45], [-4.29, 1.26, 41.45], [-2.85, -1.22, 41.45], [-5.7, -1.21, 41.24], [-2.85, 0.43, 39.96], [-4.27, -0.38, 39.12], [-7.13, -0.38, 39.12], [-5.7, -2.88, 39.11], [-5.7, 2.08, 38.61], [-5.7, -1.21, 36.94], [-7.13, 1.24, 36.43], [-4.27, 1.24, 36.43], [-2.85, -1.19, 36.44], [-2.85, 0.43, 35.59], [-5.7, 2.08, 34.3], [-4.29, -0.4, 34.1], [-7.12, -0.4, 34.1], [-5.7, -2.84, 34.1], [-5.7, -1.21, 33.07], [-2.85, 0.43, 31.82], [-4.28, -2.03, 31.82], [-5.7, 0.44, 31.82], [-7.12, -2.03, 31.82], [-5.72, 2.09, 30.58], [-7.1, 1.24, 29.53], [-4.27, 1.28, 29.55], [-2.93, -1.23, 29.55], [-5.7, -1.28, 29.32], [-2.95, 0.54, 28.11], [-4.38, -0.29, 27.12], [-6.95, -0.39, 27.08], [-5.65, -3.01, 27.06], [-5.64, 2.51, 26.67], [-2.86, 3.73, 48.69], [-1.45, 1.25, 48.37], [-7.11, -3.7, 48.37], [-8.54, -1.19, 48.36], [-8.55, 0.43, 47.53], [-8.55, -2.86, 46.27], [-10.0, -0.4, 46.03], [-1.4, -0.4, 46.03], [-2.85, 2.11, 46.03], [-2.85, 3.72, 44.98], [-8.55, 0.43, 43.73], [-9.98, -2.03, 43.73], [-8.55, -4.5, 43.74], [-4.27, 2.9, 43.73], [-8.55, -2.86, 42.48], [-1.41, 1.26, 41.45], [-7.14, -3.67, 41.45], [-8.55, -1.22, 41.45], [-2.85, 3.72, 41.24], [-8.55, 0.43, 39.96], [-9.97, -0.38, 39.12], [-1.43, -0.38, 39.12], [-2.85, 2.06, 39.11], [-8.55, -2.86, 38.61], [-2.85, 3.73, 36.94], [-1.43, 1.24, 36.43], [-7.12, -3.69, 36.43], [-8.55, -1.19, 36.44], [-8.55, 0.43, 35.59], [-8.55, -2.86, 34.3], [-9.99, -0.4, 34.1], [-1.41, -0.4, 34.1], [-2.85, 2.09, 34.1], [-2.85, 3.72, 33.07], [-8.55, 0.43, 31.82], [-9.98, -2.03, 31.82], [-8.55, -4.5, 31.82], [-4.27, 2.9, 31.82], [-8.54, -2.86, 30.55], [-1.46, 1.33, 29.54], [-7.13, -3.68, 29.51], [-8.46, -1.2, 29.57], [-2.83, 3.77, 29.31], [-8.43, 0.33, 28.02], [-9.83, -0.52, 27.31], [-1.53, -0.34, 27.4], [-2.91, 2.03, 27.07], [-8.55, -3.16, 26.46]], "largest_force_eV_per_A": 0.022}, "notes_on_the_results": {"warnings": ["The slab of MgAl₂O₄ carries a field, by which its levels are put 0.29 eV lower at the interface than in its middle. The values are less sure for that.", "Alone, the slab of MgAl₂O₄ has states deep in its gap, as a face that isn't fully reconstructed does. Its bare levels, the dipole and the work may therefore be far from a real surface's, and so may the line-up where the crystals hardly bond."]}, "run_times": ["structure search with the learned potential PET-MAD and D3 (208 atoms): 608 s on 16 vCPUs (AMD EPYC).", "r²SCAN+rVV10 potentials and edges of a bulk crystal in our DFT code, 2 runs (14 to 24 atoms): 4 to 6 s each on 16 vCPUs (AMD EPYC).", "HSE06 band edges of a bulk crystal in our DFT code (14 atoms): 11 s on 16 vCPUs (Intel Xeon).", "HSE06 band edges of a bulk crystal in our DFT code (24 atoms): 9 s on 60 vCPUs (AMD EPYC).", "r²SCAN+rVV10 relaxation of a slab in our DFT code, 3 runs (96 to 208 atoms): 197 to 1,007 s each on 16 vCPUs (Intel Xeon).", "r²SCAN+rVV10 single point of a slab in our DFT code, 3 runs (96 to 208 atoms): 31 to 260 s each on 16 vCPUs (Intel Xeon)."]}